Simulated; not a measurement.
{"formula": "Ag2GeP2", "space_group": "I-42d", "property": "orbital make-up of the electronic states", "method": {"name": "r²SCAN, with Löwdin's projections of the states", "program": "our DFT code", "known_error": "In our tests on 61 crystals, our DFT code and VASP agreed within 0.05 eV on a centre and 1 point on a share nine times in ten, but another choice of orbitals often changes a share by 10 to 60% of itself, and typically moves a centre by 0.1 eV, or by 0.3 for an early metal's d and 0.7 for a metal's p."}, "notes": ["Our DFT code projects the states on free atoms' orbitals, made orthogonal by Löwdin's method, and our own script averages over energy, so counts and shares are approximate.", "A shell's centre is the mean energy of the middle 80% of its filled states, over all its element's atoms, and its marks are the means around their 10% and 90% points. Its count includes its share of the bonds, so a formally empty shell has one too.", "Energies are from the Fermi level, and states are counted down to −12 eV, or −17 for Ge 4s, Ge 4p and P 3p. A shell may have gaps between its marks, so its centre is a mean and needn't be a level. Weight in a distant band can pull a mark far out, and the centre too.", "Densities of states are of both spins, and are converged to about 5%, except beside narrow peaks and in dips. Those at the Fermi level are averaged over about 0.1 eV, so beside a steep edge they take in its tail."], "caution": "Some of these results are doubtful; see the notes after them.", "values": {"filled_shells": {"Ag 4d": {"electrons_per_atom": 9.8, "centre_eV": -4.86, "lower_mark_eV": -5.9, "upper_mark_eV": -3.4}, "Ge 4s": {"electrons_per_atom": 1.3, "centre_eV": -10.4, "lower_mark_eV": -13.8, "upper_mark_eV": -5.2}, "Ge 4p": {"electrons_per_atom": 2.5, "centre_eV": null, "lower_mark_eV": null, "upper_mark_eV": -2.4}, "P 3p": {"electrons_per_atom": 3.9, "centre_eV": -3.9, "lower_mark_eV": -7.5, "upper_mark_eV": -1.3}}, "states_at_the_fermi_level_per_eV_per_atom": 0.005, "mean_states_per_eV_per_atom_in_ranges_from_the_fermi_level": {"−1.5 to 0 eV": 0.24, "−0.3 to 0 eV": 0.008, "0 to 0.3 eV": 0.007, "0 to 1.5 eV": 0.2}, "shares_at_the_fermi_level_percent": {"P 3p": 43, "Ag 4d": 8, "Ge 4s": 5, "Ge 4p": 1, "the rest": 43}, "states_at_the_fermi_level_per_eV_per_atom_of_its_element": {"Ag 4d": 0.001, "Ge 4s": 0.001, "Ge 4p": 0.0, "P 3p": 0.006}}, "structure": {"cell": {"a": 6.686, "c": 8.605}, "sites": [["Ag", "8d", 0.4436, 0.25, 0.125], ["Ge", "4a", 0, 0, 0], ["P", "8d", 0.819, 0.25, 0.125]], "relaxed_in": "r²SCAN", "starting_structure": "a guess, made by putting other elements into another crystal's structure, and relaxing or resizing it with learned potentials"}, "ground_state": {"method": "r²SCAN", "program": "our DFT code", "energy_above_hull_meV_per_atom": 36, "magnetic_order": "none"}, "notes_on_the_results": {"notes": ["Part of Ge 4p lies far down, among the s bands, which pull its lower mark down to −11.9 eV, and can pull its centre too, which comes out at −5.98 eV, so neither is given as a value.", "Within 1.5 eV of the Fermi level the density of states, per eV and atom and averaged over about 0.1 eV, is highest (0.66) at −1.20 eV. It stays above half of that from −2.98 to −0.93 eV, which reaches beyond those 1.5 eV. Within 1.5 eV of the Fermi level it is lowest (0.004) at −0.05 eV.", "The rest of the states lies in shells that aren't named, such as most elements' outer s, or in no orbital, as between the atoms. At the Fermi level it is so large that the named shells are a poor description. Most metals' empty p shells aren't projected on, so their neighbours' counts and shares take in part of that weight.", "The remaining notes are on the crystal's structure and ground state.", "The ground state's bands, in r²SCAN, touch or overlap only slightly, and that functional can close a real gap."]}, "run_times": {"this_property": ["Our DFT code, r²SCAN single point with density of states (10 atoms, 8×8×8 k-mesh, 14×14×14 k-mesh for the density of states): 43 s on 16 vCPUs (AMD EPYC)."]}}